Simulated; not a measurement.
{"formula": "Hf6PdGe2", "space_group": "P-62m", "property": "orbital make-up of the electronic states", "method": {"name": "r²SCAN, with Löwdin's projections of the states", "program": "our DFT code", "known_error": "In our tests on 61 crystals, our DFT code and VASP agreed within 0.05 eV on a centre and 1 point on a share nine times in ten, but another choice of orbitals often changes a share by 10 to 60% of itself, and typically moves a centre by 0.1 eV, or by 0.3 for an early metal's d and 0.7 for a metal's p."}, "notes": ["Our DFT code projects the states on free atoms' orbitals, made orthogonal by Löwdin's method, and our own script averages over energy, so counts and shares are approximate.", "A shell's centre is the mean energy of the middle 80% of its filled states, over all its element's atoms, and its marks are the means around their 10% and 90% points. Its count includes its share of the bonds, so a formally empty shell has one too.", "Energies are from the Fermi level, and states are counted down to −12 eV, or −17 for Hf 5d, Ge 4s and Ge 4p. A shell may have gaps between its marks, so its centre is a mean and needn't be a level. Weight in a distant band can pull a mark far out, and the centre too.", "Densities of states are of both spins, and are converged to about 5%, except beside narrow peaks and in dips. Those at the Fermi level are averaged over about 0.1 eV, so beside a steep edge they take in its tail.", "The rest of the states lies in shells that aren't named, such as most elements' outer s, or in no orbital, as between the atoms. Most metals' empty p shells aren't projected on, so their neighbours' counts and shares take in part of that weight.", "These states are calculated without spin–orbit coupling, which would split Hf 5d."], "structure": {"cell": {"a": 7.57, "c": 3.549}, "sites": [["Hf", "3f", 0.4072, 0, 0], ["Hf", "3g", 0.7375, 0, 0.5], ["Pd", "1a", 0, 0, 0], ["Ge", "2d", "1/3", "2/3", 0.5]], "relaxed_in": "r²SCAN", "starting_structure": "a guess, made by putting other elements into a structure that a learned potential had relaxed, and scaling its cell"}, "values": {"filled_shells": {"Hf 5d": {"electrons_per_atom": 3.0, "centre_eV": -1.8, "lower_mark_eV": -5.3, "upper_mark_eV": -0.3}, "Pd 4d": {"electrons_per_atom": 9.0, "centre_eV": -4.53, "lower_mark_eV": -5.1, "upper_mark_eV": -3.3}, "Ge 4s": {"electrons_per_atom": 1.3, "centre_eV": -8.97, "lower_mark_eV": -9.9, "upper_mark_eV": -5.7}, "Ge 4p": {"electrons_per_atom": 3.1, "centre_eV": -2.94, "lower_mark_eV": -5.1, "upper_mark_eV": -0.9}}, "states_at_the_fermi_level_per_eV_per_atom": 0.71, "mean_states_per_eV_per_atom_in_ranges_from_the_fermi_level": {"−1.5 to 0 eV": 0.96, "−0.3 to 0 eV": 0.91, "0 to 0.3 eV": 0.58, "0 to 1.5 eV": 0.52}, "shares_at_the_fermi_level_percent": {"Hf 5d": 80, "Ge 4p": 8, "Pd 4d": 2, "the rest": 10}, "states_at_the_fermi_level_per_eV_per_atom_of_its_element": {"Hf 5d": 0.84, "Pd 4d": 0.15, "Ge 4s": 0.008, "Ge 4p": 0.26}}, "ground_state": {"method": "r²SCAN", "program": "our DFT code", "energy_above_hull_meV_per_atom": 89, "magnetic_order": "none"}, "notes_on_the_results": {"notes": ["Within 1.5 eV of the Fermi level the density of states, per eV and atom and averaged over about 0.1 eV, is highest (1.46) at −0.75 eV. It stays above half of that from −1.23 to −0.03 eV. Within 1.5 eV of the Fermi level it is lowest (0.41) at +1.00 eV."]}, "run_times": {"this_property": ["Our DFT code, r²SCAN single point with density of states (9 atoms, 360 k-points, 1,900-point k-mesh for the density of states): 74 s on 16 vCPUs (Intel Xeon)."]}}